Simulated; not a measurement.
{"formula": "Sc7Cu2Se2", "space_group": "Imm2", "property": "magnetic ground state among collinear orders", "method": {"name": "r²SCAN", "program": "dft", "known_error": "On metals with no moment on V to Ni or in an f shell in our tests, it told rightly whether a magnet has a net moment or is an antiferromagnet in 4 of 7, gave moments to 7 of 18 that have no magnetic order, and made weak magnets' moments several times too large. Its competing phases and elements may have used any of our builds. Put on one zero, their energies agreed within 0.13 meV per atom in nine of ten, but about one magnetic run in fifty ended in another state."}, "notes": ["The moments are spins alone, and a site's is that within a sphere whose radius is about 0.4 of its atom's shortest bond.", "A label such as Sc1 counts that element's sites, in the structure's order.", "The polarisation is averaged over about 0.1 eV."], "caution": "Some of these results are doubtful; see the notes after them.", "structure": {"cell": {"a": 3.673, "b": 13.829, "c": 8.764}, "sites": [["Sc", "2a", 0, 0, 0], ["Sc", "4d", 0, 0.1216, 0.4084], ["Sc", "4d", 0, 0.3157, 0.6187], ["Sc", "4d", 0, 0.3626, 0.2539], ["Cu", "4d", 0, 0.2361, 0.9231], ["Se", "2a", 0, 0, 0.6602], ["Se", "2b", 0, 0.5, 0.7543]], "relaxed_in": "r²SCAN", "starting_structure": "a guess, made by putting other elements into another crystal's structure, and relaxing or resizing it with learned potentials"}, "values": {"magnetic_order": "ferromagnetic", "kind_of_order_is_decided_in_this_method": false, "net_moment_μB_per_formula_unit": 2.2, "magnetisation_T": 0.12, "site_moments_μB": {"Sc1": 0.14, "Sc2": 0.24, "Sc3": 0.14, "Sc4": 0.1, "Cu": 0.03}, "spin_polarisation_at_fermi_level_percent": 20, "list_of_orders": [{"order": "parallel spins", "energy_meV_per_magnetic_atom": 0}, {"order": "spins opposed in half of the Sc2–Sc2 pairs at 5.93 Å (0.2 μB on only half of the Sc)", "energy_meV_per_magnetic_atom": 3.4}, {"order": "parallel spins (0.2 μB on only half of the Sc)", "energy_meV_per_magnetic_atom": 5.2}, {"order": "no moments", "energy_meV_per_magnetic_atom": 10.6}]}, "ground_state": {"method": "r²SCAN", "program": "dft", "energy_above_hull_meV_per_atom": 7}, "notes_on_the_results": {"notes": ["By their coarse meshes of k-points, the list's energies can be several meV off.", "The magnetic order is undecided, since the lowest states are too close to rank with confidence. One of them has opposed spins and no net moment, and the values are for another. The pairs that Se bridges at over 140° are Sc–Se–Sc at 5.40 Å (141°) and 5.45 Å (143°). DFT often gives a metal weak moments that the real one lacks, so this one's may not be real.", "This is the lowest state found from nine collinear starts. The list's distances and energies, per magnetic atom, are from rougher runs with fewer k-points, on the structure relaxed from parallel spins. With the two compared states relaxed and with the full k-points, the best other state lies 2.0 meV per magnetic atom higher. The atoms that count as magnetic here are 5/7 of the Sc."]}}